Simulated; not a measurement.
{"formula": "Fr2N2Br", "space_group": "C2/m", "property": "magnetic ground state among collinear orders", "method": {"name": "r²SCAN+rVV10", "program": "dft", "known_error": "On insulators without a U in our tests, it told rightly whether a magnet has a net moment or is an antiferromagnet in 124 of 135, missed measured ordered moments by 0.4 μB on average, and gave an order to 9 of 22 that really have none."}, "notes": ["The moments are spins alone, and a site's is that within a sphere whose radius is about 0.4 of its atom's shortest bond.", "The values leave out spin–orbit coupling.", "Nearly all the compounds of Fr from which the hull is built are copies of like elements' compounds, so a missing competing phase is likelier than usual."], "caution": "Some of these results are doubtful; see the notes after them.", "structure": {"cell": {"a": 6.332, "b": 5.886, "c": 10.342, "beta": 127.33}, "sites": [["Fr", "4i", 0.2381, 0, 0.7351], ["N", "4i", 0.39, 0, 0.4771], ["Br", "2a", 0, 0, 0]], "relaxed_in": "r²SCAN+rVV10", "starting_structure": "a guess, made by putting other elements into another crystal's structure, with its cell estimated from like compounds, by learned potentials and a fit to DFT's volumes"}, "values": {"magnetic_order": "antiferromagnetic", "kind_of_order_is_decided_in_this_method": true, "net_moment_μB_per_formula_unit": 0.0, "site_moments_μB": {"N": [0.11, -0.11]}, "list_of_orders": [{"order": "the ground state's order (spins opposed in all of the N–N pairs at 3.60 Å and all at 8.01 Å)", "energy_meV_per_magnetic_atom": -4.6}, {"order": "spins opposed in none of the N–N pairs at 3.60 Å and all at 8.01 Å", "energy_meV_per_magnetic_atom": -0.6}, {"order": "parallel spins", "energy_meV_per_magnetic_atom": 0}, {"order": "spins opposed in half of the N–N pairs at 3.60 Å and none at 8.01 Å", "energy_meV_per_magnetic_atom": 3.1}]}, "ground_state": {"method": "r²SCAN+rVV10", "program": "dft", "energy_above_hull_meV_per_atom": 14}, "notes_on_the_results": {"notes": ["By their coarse meshes of k-points, the list's energies can be several meV off.", "The crystal's relaxation moved far from the starting structure.", "Spins are parallel out to 1.17 Å, and opposed in all of the N–N pairs at 3.61 Å and in all at 4.32 Å. Each spin is spread over several atoms or lies between them. The spin density's absolute value adds up to 0.76 μB per formula unit, and the moments within atomic spheres, without their signs, to 0.23. The state that counts as parallel spins has a net moment of 0.99 μB per formula unit.", "This is the lowest state found from 18 collinear starts. The list's distances and energies, per N, are from rougher runs with fewer k-points, on the structure relaxed from parallel spins. With the two compared states relaxed and with the full k-points, this state lies 14.5 meV per N below parallel spins. Most of the moment lies outside the spheres of the atoms that count as magnetic, so these energies aren't couplings between those atoms' spins. The list leaves out the starts that lost their opposed spins, or that were compared only on other k-points, and some higher states. On the structure relaxed from parallel spins, this order lies 4.8 meV per N below them with the full k-points, and 4.5 below them with a finer mesh.", "In r²SCAN+rVV10, a gap as narrow as this crystal's is often half the real one, or less."]}}